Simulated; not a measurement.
{"formula": "Pb(OH)At", "space_group": "Pnma", "property": "orbital make-up of the electronic states", "method": {"name": "r²SCAN, with Löwdin's projections of the states", "program": "our DFT code", "known_error": "In our tests on 61 crystals, our DFT code and VASP agreed within 0.05 eV on a centre and 1 point on a share nine times in ten, but another choice of orbitals often changes a share by 10 to 60% of itself, and typically moves a centre by 0.1 eV, or by 0.3 for an early metal's d and 0.7 for a metal's p."}, "notes": ["Our DFT code projects the states on free atoms' orbitals, made orthogonal by Löwdin's method, and our own script averages over energy, so counts and shares are approximate.", "A shell's centre is the mean energy of the middle 80% of its filled states, over all its element's atoms, and its marks are the means around their 10% and 90% points. Its count includes its share of the bonds, so a formally empty shell has one too.", "What a shell has below the lowest energy that is counted, as in the 2s bands of N, O and F, is left out, so its count can be short.", "Energies are from the valence-band top, and states are counted down to −12 eV, or −17 for Pb 6s. A shell may have gaps between its marks, so its centre is a mean and needn't be a level. Weight in a distant band can pull a mark far out, and the centre too.", "The shares of the highest filled and the lowest empty state are means over any states that are degenerate with them. Those within 0.3 eV can differ, since a flatter band nearby can outweigh that state.", "The rest of the states lies in shells that aren't named, such as most elements' outer s, or in no orbital, as between the atoms.", "These states are calculated without spin–orbit coupling, which would split At 6p and Pb 6p.", "The remaining notes are on the crystal's structure and ground state.", "Nearly all the compounds of At from which the hull is built are copies of like elements' compounds, so a missing competing phase is likelier than usual.", "Spin–orbit coupling, left out unless a result names it, is strong in At. In our r²SCAN tests it raised four astatides' formation energies by 0.2 eV per At atom, lowered KAtF₄'s by as much, and narrowed the astatides' gaps by up to 0.9 eV.", "The gap in r²SCAN is typically 20 to 30% too narrow, by our tests.", "With spin–orbit coupling a gap in r²SCAN is usually too narrow, so it needn't be nearer the real one than the gap without."], "values": {"filled_shells": {"Pb 6s": {"electrons_per_atom": 1.9, "centre_eV": -6.73, "lower_mark_eV": -8.2, "upper_mark_eV": -1.3}, "Pb 6p": {"electrons_per_atom": 1.2, "centre_eV": -2.81, "lower_mark_eV": -5.1, "upper_mark_eV": -1.1}, "O 2p": {"electrons_per_atom": 4.9, "centre_eV": -4.13, "lower_mark_eV": -7.5, "upper_mark_eV": -1.7}, "H 1s": {"electrons_per_atom": 0.3, "centre_eV": -6.39, "lower_mark_eV": -8.1, "upper_mark_eV": -5.0}, "At 6p": {"electrons_per_atom": 5.3, "centre_eV": -1.17, "lower_mark_eV": -2.7, "upper_mark_eV": -0.4}}, "shares_within_0.3_eV_of_the_valence_band_top_percent": {"At 6p": 94, "Pb 6s": 2, "O 2p": 2, "Pb 6p": 2, "the rest": 1}, "shares_within_0.3_eV_of_the_conduction_band_bottom_percent": {"Pb 6p": 76, "At 6p": 8, "O 2p": 3, "H 1s": 1, "Pb 6s": 1, "the rest": 11}, "shares_of_the_highest_filled_state_percent": {"At 6p": 97, "Pb 6p": 1, "O 2p": 1}, "shares_of_the_lowest_empty_state_percent": {"Pb 6p": 78, "At 6p": 5, "O 2p": 2, "H 1s": 2, "the rest": 13}}, "structure": {"cell": {"a": 8.096, "b": 4.288, "c": 10.723}, "sites": [["Pb", "4c", 0.1743, 0.25, 0.0794], ["O", "4c", 0.3882, 0.25, 0.4677], ["H", "4c", 0.3185, 0.25, 0.3943], ["At", "4c", 0.4501, 0.25, 0.8199]], "relaxed_in": "r²SCAN", "starting_structure": "a guess, made by putting other elements into another crystal's structure, with its cell estimated from like compounds, by learned potentials and a fit to DFT's volumes"}, "ground_state": {"method": "r²SCAN", "program": "our DFT code", "energy_above_hull_meV_per_atom": 0, "magnetic_order": "none"}, "run_times": {"this_property": ["Our DFT code, r²SCAN single point with density of states (16 atoms, 54 k-points, 546-point k-mesh for the density of states): 28 s on 16 vCPUs (Intel Xeon)."]}}